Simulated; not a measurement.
{"formula": "Sc2RuAg2", "space_group": "I4/mmm", "property": "orbital make-up of the electronic states", "method": {"name": "r²SCAN, with Löwdin's projections of the states", "program": "our DFT code", "known_error": "In our tests on 61 crystals, our DFT code and VASP agreed within 0.05 eV on a centre and 1 point on a share nine times in ten, but another choice of orbitals often changes a share by 10 to 60% of itself, and typically moves a centre by 0.1 eV, or by 0.3 for an early metal's d and 0.7 for a metal's p."}, "notes": ["Our DFT code projects the states on free atoms' orbitals, made orthogonal by Löwdin's method, and our own script averages over energy, so counts and shares are approximate.", "A shell's centre is the mean energy of the middle 80% of its filled states, over all its element's atoms, and its marks are the means around their 10% and 90% points. Its count includes its share of the bonds, so a formally empty shell has one too.", "Energies are from the Fermi level, and states are counted down to −12 eV, or −17 for Sc 3d. A shell may have gaps between its marks, so its centre is a mean and needn't be a level. Weight in a distant band can pull a mark far out, and the centre too.", "Densities of states are of both spins, and are converged to about 5%, except beside narrow peaks and in dips. Those at the Fermi level are averaged over about 0.1 eV, so beside a steep edge they take in its tail.", "The d shell of Sc is wide enough to take in part of the neighbours' states, so its weight in the filled states and at the Fermi level can be too high."], "caution": "Some of these results are doubtful; see the notes after them.", "values": {"filled_shells": {"Sc 3d": {"electrons_per_atom": 1.8, "centre_eV": -2.02, "lower_mark_eV": -4.6, "upper_mark_eV": -0.4}, "Ru 4d": {"electrons_per_atom": 7.5, "centre_eV": -2.13, "lower_mark_eV": -3.2, "upper_mark_eV": -1.2}, "Ag 4d": {"electrons_per_atom": 9.8, "centre_eV": -5.23, "lower_mark_eV": -6.2, "upper_mark_eV": -4.2}}, "states_at_the_fermi_level_per_eV_per_atom": 0.49, "mean_states_per_eV_per_atom_in_ranges_from_the_fermi_level": {"−1.5 to 0 eV": 0.53, "−0.3 to 0 eV": 0.38, "0 to 0.3 eV": 0.45, "0 to 1.5 eV": 0.56}, "shares_at_the_fermi_level_percent": {"Sc 3d": 45, "Ru 4d": 10, "Ag 4d": 3, "the rest": 43}, "states_at_the_fermi_level_per_eV_per_atom_of_its_element": {"Sc 3d": 0.55, "Ru 4d": 0.24, "Ag 4d": 0.031}}, "structure": {"cell": {"a": 3.32, "c": 16.092}, "sites": [["Sc", "4e", 0, 0, 0.4065], ["Ru", "2a", 0, 0, 0], ["Ag", "4e", 0, 0, 0.2007]], "relaxed_in": "r²SCAN", "starting_structure": "a guess, made by putting other elements into another crystal's structure, and relaxing or resizing it with learned potentials"}, "ground_state": {"method": "r²SCAN", "program": "our DFT code", "energy_above_hull_meV_per_atom": 0, "magnetic_order": "none"}, "notes_on_the_results": {"notes": ["Within 1.5 eV of the Fermi level the density of states, per eV and atom and averaged over about 0.1 eV, is highest (1.18) at the upper end of that range. Within 1.5 eV of the Fermi level it is lowest (0.18) at +0.60 eV.", "The rest of the states lies in shells that aren't named, such as most elements' outer s, or in no orbital, as between the atoms. At the Fermi level it is so large that the named shells are a poor description. Most metals' empty p shells aren't projected on, so their neighbours' counts and shares take in part of that weight."]}, "run_times": {"this_property": ["Our DFT code, r²SCAN single point with density of states (5 atoms, 11×11×11 k-mesh, 20×20×20 k-mesh for the density of states): 12 s on 16 vCPUs (AMD EPYC)."]}}